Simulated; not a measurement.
{"material": "Fm-3m SrO(100) on P2₁/c La₂SiO₅(100)", "family": "junctions of semiconductors and insulators", "design": {"substrate": "La2SiO5", "film": "SrO", "fit": 1}, "method": "One abrupt interface between two stoichiometric slabs in vacuum, at 0 K, with the film strained to the substrate. Indices are on the axes of each space group's standard setting. Each crystal was relaxed beforehand in r²SCAN+rVV10 in VASP. The learned potential PET-MAD ranked its faces and endings, and with D3 chose the arrangement, and but for magnetic metals and some other magnets set the film's thinning and inner displacements and each slab's far face, which DFT holds as they are. r²SCAN+rVV10 in our DFT code (PAW, 480 eV, dipole correction) relaxed up to 6 Å on each side of the interface, and the same atoms of each slab alone, for up to three pairs of endings. The values are those of the pair with the highest work of separation less the cost of its two cuts, which is the potential's less what the bare slabs gain in DFT. Band edges are those of the unstrained bulk crystals in HSE06, plus any spin–orbit shift from r²SCAN in VASP, lined up by the atoms' potentials in each slab's middle, and followed to the interface along any field there.", "check_against_measurements": {"summary": "The valence offsets were compared with published measurements on 103 pairs, whatever face was measured, and the conduction offsets on 40, many of them derived from measured gaps. They were 0.91 and 0.93 eV off (root mean square). Half of the valence offsets were within 0.38 eV, but 19 missed by over 1 eV, and the worst by 3.9 eV. Sorted afterwards, those with a face that is said to be made neutral by a partly filled plane, or with a warning of a field, did no better than predicting no change, and those with a gap of over 6 eV were about 1.2 eV off. The work and the dipole are unchecked. About a fifth of the library was added after this comparison: most of its magnets, ordered alloys and semimetals, every crystal of over 24 atoms, and those with Pr, Nd or a noble gas.", "properties": {"valence offset": {"bar": "missed, with a mean error in a change of 0.92 eV, against a bar of 0.35 and 1.76 for predicting no change", "least_change_taken_as_resolved": "0.95 eV"}, "conduction offset": {"bar": "missed, with a mean error in a change of 0.70 eV, against a bar of 0.35 and 1.42 for predicting no change", "least_change_taken_as_resolved": "0.95 eV"}}}, "known_limit": "Our DFT code often warns that a k-mesh, which is shifted off Γ, lacks the crystal's symmetry. For 107 bulk crystals with that warning, the HSE06 gaps were within 0.1 eV of VASP's. Its effect on the slabs is untested.", "warnings": ["Only those faces of La₂SiO₅ that have small cells were tried, so it may have one of lower energy.", "Nothing tests how far the two crystals would react in time, or whether this interface could be grown. Other faces, endings or oxygen contents can give very different values."], "substrate": {"formula": "La2SiO5", "space_group": "P2_1/c", "lattice_lengths_A": [9.279, 7.502, 7.012], "face": "(100)", "cells_in_the_ending": 1, "outer_planes_before_relaxing": "La₂O₂, O₂ at 0.4 Å, Si₂O₂ at 1.0 Å, O₄ at 2.6 Å", "on_the_relaxed_bare_face": "each element's outermost atom lies at a depth of 0.0 Å for O, 0.1 Å for La and 0.6 Å for Si", "hse06_gap_eV": 6.24, "r2scan_rvv10_gap_without_spin_orbit_coupling_eV": 5.07, "spin_orbit_coupling_included": true, "bare_ionisation_energy_eV": 6.05, "bare_electron_affinity_eV": -0.2}, "film": {"formula": "SrO", "space_group": "Fm-3m", "lattice_lengths_A": [5.149, 5.149, 5.149], "face": "(100)", "cells_in_the_ending": 1, "outer_planes_before_relaxing": "SrO, SrO at 2.6 Å", "on_the_relaxed_bare_face": "each element's outermost atom lies at a depth of 0.0 Å for Sr and 0.1 Å for O", "note": "The lattice lengths are the unstrained crystal's, and the bare levels the strained film's.", "hse06_gap_eV": 4.77, "r2scan_rvv10_gap_without_spin_orbit_coupling_eV": 3.75, "spin_orbit_coupling_included": true, "bare_ionisation_energy_eV": 4.78, "bare_electron_affinity_eV": 0.01}, "fit": "4 cells of SrO(100) on 1 of La₂SiO₅(100), with [01-1] along [001], in 52.6 Å² and 152 atoms; the film is strained by +3.0% and −3.7% in the plane and +0.2% along its normal", "values": {"valence_offset_eV": 1.2, "conduction_offset_eV": -0.27, "work_of_separation_J_per_m2": 1.15, "shortest_distance_across_A": 2.43, "interface_dipole_eV": -0.06, "alignment": "straddling (type I), with the lower conduction edge in SrO and the higher valence edge in SrO"}, "standard_errors": {}, "definitions": {"valence_offset_eV": "The film's valence edge less the substrate's.", "conduction_offset_eV": "The film's conduction edge less the substrate's.", "work_of_separation_J_per_m2": "The energy to part the interface into two relaxed slabs, with the film still strained.", "shortest_distance_across_A": "The shortest distance between an atom of the substrate and one of the film.", "interface_dipole_eV": "How far joining raises the film's levels against the substrate's, from where a common vacuum level puts them."}, "search": ["the learned potential PET-MAD, with D3's dispersion, relaxed 32 placings, and has a work of separation of 1.14 J/m² for this one", "La₂SiO₅ ends, before relaxing and in one cell of its face, in La₂O₂, O₂ at 0.4 Å, Si₂O₂ at 1.0 Å, O₄ at 2.6 Å", "SrO ends, before relaxing and in one cell of its face, in SrO, SrO at 2.6 Å"], "other_endings": [], "bonding": "shortest distance across 2.43 Å (O–La, the film's atom first); contacts within 1.17 times their covalent radii and 0.7 Å of both atoms' shortest: O–La 3.8 per nm² at 2.43 Å, Sr–O 7.6 per nm² at 2.66–2.67 Å", "structure": {"cell_A": [[7.012, 0.0, 0.0], [0.0, 7.502, 0.0], [0.0, 0.0, 56.0]], "symbols": "O O La La O O Si Si O O O O O O La La La La O O O O O O Si Si O O La La O O O O La La O O Si Si O O O O O O La La La La O O O O O O Si Si O O La La O O O O La La O O Si Si O O O O O O La La La La O O O O O O Si Si O O La La O O Sr O Sr O Sr O Sr O Sr O Sr O Sr O Sr O Sr O Sr O Sr O Sr O Sr O Sr O Sr O Sr O Sr O Sr O Sr O Sr O Sr O Sr O Sr O Sr O Sr O Sr O Sr O Sr O", "substrate_atoms": 96, "positions_from_the_learned_potential_A": [[3.19, 2.06, 6.93], [6.69, 1.68, 6.94], [3.08, 4.42, 6.91], [6.58, 6.83, 6.91], [5.38, 4.18, 6.89], [1.88, 7.06, 6.89], [3.0, 0.57, 7.52], [6.5, 3.17, 7.53], [0.81, 4.18, 7.56], [4.32, 7.07, 7.56], [2.75, 0.82, 9.16], [6.26, 2.93, 9.17], [3.13, 4.63, 9.16], [6.64, 6.61, 9.16], [0.79, 4.69, 10.04], [4.3, 6.56, 10.04], [4.02, 2.74, 10.29], [0.52, 1.01, 10.29], [1.76, 2.82, 11.17], [5.26, 0.93, 11.17], [2.02, 6.49, 11.24], [5.53, 4.76, 11.24], [4.12, 3.22, 12.75], [0.61, 0.53, 12.75], [1.83, 6.92, 12.8], [5.33, 4.34, 12.8], [6.6, 3.47, 13.38], [3.09, 0.28, 13.38], [1.92, 2.6, 13.6], [5.43, 1.15, 13.6], [1.59, 5.65, 13.76], [5.09, 5.61, 13.76], [0.29, 1.86, 15.39], [3.79, 1.89, 15.39], [6.96, 4.91, 15.55], [3.46, 6.35, 15.55], [2.29, 4.03, 15.77], [5.79, 7.22, 15.77], [0.05, 0.58, 16.35], [3.55, 3.17, 16.35], [4.77, 4.28, 16.4], [1.26, 6.97, 16.4], [6.86, 0.99, 17.92], [3.36, 2.76, 17.92], [0.12, 4.7, 17.98], [3.62, 6.55, 17.98], [4.86, 4.69, 18.87], [1.36, 6.57, 18.87], [1.06, 2.82, 19.07], [4.57, 0.94, 19.07], [5.81, 2.8, 19.97], [2.3, 0.95, 19.97], [6.07, 6.51, 20.02], [2.57, 4.74, 20.02], [1.16, 3.22, 21.55], [4.66, 0.53, 21.55], [5.88, 6.92, 21.6], [2.37, 4.34, 21.6], [3.64, 3.47, 22.18], [0.13, 0.28, 22.18], [5.97, 2.6, 22.39], [2.47, 1.15, 22.39], [5.64, 5.65, 22.55], [2.13, 5.61, 22.55], [4.34, 1.86, 24.18], [0.83, 1.89, 24.18], [4.0, 4.91, 24.34], [0.5, 6.35, 24.34], [6.34, 4.03, 24.56], [2.83, 7.22, 24.56], [4.1, 0.58, 25.14], [0.59, 3.17, 25.14], [1.8, 4.28, 25.19], [5.31, 6.97, 25.19], [3.9, 0.99, 26.71], [0.4, 2.76, 26.71], [4.17, 4.69, 26.78], [0.66, 6.56, 26.78], [1.9, 4.73, 27.65], [5.41, 6.52, 27.64], [5.12, 2.81, 27.9], [1.61, 0.94, 27.9], [2.81, 2.85, 28.71], [6.32, 0.9, 28.71], [3.16, 6.62, 28.88], [6.66, 4.64, 28.88], [5.14, 3.27, 30.43], [1.63, 0.48, 30.44], [2.94, 6.98, 30.49], [6.44, 4.27, 30.49], [0.58, 3.26, 31.04], [4.09, 0.49, 31.05], [2.88, 2.98, 31.08], [6.38, 0.76, 31.08], [2.77, 5.58, 31.29], [6.28, 5.66, 31.29], [1.0, 1.86, 49.11], [2.75, 7.49, 49.04], [2.75, 7.49, 46.56], [1.0, 1.87, 46.56], [1.0, 1.87, 43.98], [2.75, 7.49, 43.98], [2.75, 7.49, 41.4], [1.0, 1.87, 41.4], [1.0, 1.87, 38.82], [2.75, 7.49, 38.82], [2.74, 7.42, 36.25], [0.99, 1.89, 36.27], [0.98, 1.93, 33.87], [2.67, 0.03, 33.84], [4.5, 1.86, 49.11], [6.26, 7.49, 49.04], [6.26, 7.49, 46.56], [4.5, 1.87, 46.56], [4.5, 1.87, 43.98], [6.26, 7.49, 43.98], [6.26, 7.49, 41.4], [4.5, 1.87, 41.4], [4.5, 1.87, 38.82], [6.26, 7.49, 38.82], [6.27, 7.44, 36.24], [4.5, 1.84, 36.27], [4.48, 1.8, 33.87], [6.3, 0.16, 33.44], [1.0, 5.62, 49.11], [2.75, 3.74, 49.04], [2.75, 3.74, 46.56], [1.0, 5.62, 46.56], [1.0, 5.62, 43.98], [2.75, 3.74, 43.98], [2.75, 3.74, 41.4], [1.0, 5.62, 41.4], [1.0, 5.62, 38.82], [2.75, 3.74, 38.82], [2.76, 3.8, 36.25], [1.0, 5.6, 36.24], [1.03, 5.61, 33.3], [2.79, 3.58, 33.43], [4.5, 5.62, 49.11], [6.26, 3.74, 49.04], [6.26, 3.74, 46.56], [4.5, 5.62, 46.56], [4.5, 5.62, 43.98], [6.26, 3.74, 43.98], [6.26, 3.74, 41.4], [4.5, 5.62, 41.4], [4.5, 5.62, 38.82], [6.26, 3.74, 38.82], [6.24, 3.81, 36.24], [4.5, 5.63, 36.24], [4.53, 5.63, 33.3], [6.18, 3.7, 33.84]], "relaxed_positions_A": [[3.19, 2.06, 6.93], [6.69, 1.68, 6.94], [3.08, 4.42, 6.91], [6.58, 6.83, 6.91], [5.38, 4.18, 6.89], [1.88, 7.06, 6.89], [3.0, 0.57, 7.52], [6.5, 3.17, 7.53], [0.81, 4.18, 7.56], [4.32, 7.07, 7.56], [2.75, 0.82, 9.16], [6.26, 2.93, 9.17], [3.13, 4.63, 9.16], [6.64, 6.61, 9.16], [0.79, 4.69, 10.04], [4.3, 6.56, 10.04], [4.02, 2.74, 10.29], [0.52, 1.01, 10.29], [1.76, 2.82, 11.17], [5.26, 0.93, 11.17], [2.02, 6.49, 11.24], [5.53, 4.76, 11.24], [4.12, 3.22, 12.75], [0.61, 0.53, 12.75], [1.83, 6.92, 12.8], [5.33, 4.34, 12.8], [6.6, 3.47, 13.38], [3.09, 0.28, 13.38], [1.92, 2.6, 13.6], [5.43, 1.15, 13.6], [1.59, 5.65, 13.76], [5.09, 5.61, 13.76], [0.29, 1.86, 15.39], [3.79, 1.89, 15.39], [6.96, 4.91, 15.55], [3.46, 6.35, 15.55], [2.29, 4.03, 15.77], [5.79, 7.22, 15.77], [0.05, 0.58, 16.35], [3.55, 3.17, 16.35], [4.77, 4.28, 16.4], [1.26, 6.97, 16.4], [6.86, 0.99, 17.92], [3.36, 2.76, 17.92], [0.12, 4.7, 17.98], [3.62, 6.55, 17.98], [4.86, 4.69, 18.87], [1.36, 6.57, 18.87], [1.06, 2.82, 19.07], [4.57, 0.94, 19.07], [5.81, 2.8, 19.97], [2.3, 0.95, 19.97], [6.07, 6.51, 20.02], [2.57, 4.74, 20.02], [1.16, 3.22, 21.55], [4.66, 0.53, 21.55], [5.88, 6.92, 21.6], [2.37, 4.34, 21.6], [3.64, 3.47, 22.18], [0.13, 0.28, 22.18], [5.97, 2.6, 22.39], [2.47, 1.15, 22.39], [5.64, 5.65, 22.55], [2.13, 5.61, 22.55], [4.34, 1.86, 24.18], [0.83, 1.89, 24.18], [4.0, 4.91, 24.34], [0.5, 6.35, 24.34], [6.34, 4.03, 24.56], [2.83, 7.22, 24.56], [4.1, 0.58, 25.14], [0.59, 3.17, 25.14], [1.8, 4.28, 25.19], [5.31, 6.97, 25.19], [3.9, 0.99, 26.72], [0.39, 2.76, 26.72], [4.17, 4.68, 26.77], [0.66, 6.57, 26.77], [1.89, 4.73, 27.64], [5.4, 6.52, 27.64], [5.12, 2.81, 27.91], [1.62, 0.94, 27.91], [2.82, 2.85, 28.71], [6.32, 0.89, 28.71], [3.16, 6.6, 28.88], [6.66, 4.65, 28.88], [5.14, 3.27, 30.44], [1.63, 0.48, 30.44], [2.93, 6.97, 30.49], [6.44, 4.28, 30.49], [0.58, 3.27, 31.07], [4.09, 0.47, 31.07], [2.87, 3.01, 31.09], [6.38, 0.74, 31.09], [2.77, 5.57, 31.29], [6.27, 5.67, 31.29], [1.0, 1.87, 49.12], [2.75, 7.49, 49.04], [2.75, 7.49, 46.56], [1.0, 1.87, 46.56], [1.0, 1.87, 43.98], [2.75, 7.49, 43.98], [2.75, 7.49, 41.4], [1.0, 1.87, 41.4], [1.0, 1.87, 38.82], [2.75, 7.49, 38.82], [2.74, 7.43, 36.26], [1.0, 1.89, 36.27], [0.99, 1.93, 33.88], [2.68, 0.03, 33.85], [4.51, 1.87, 49.12], [6.26, 7.49, 49.04], [6.26, 7.49, 46.56], [4.5, 1.87, 46.56], [4.51, 1.87, 43.98], [6.26, 7.49, 43.98], [6.26, 7.49, 41.4], [4.51, 1.87, 41.4], [4.51, 1.87, 38.82], [6.26, 7.49, 38.82], [6.27, 7.44, 36.25], [4.51, 1.85, 36.27], [4.49, 1.81, 33.88], [6.31, 0.17, 33.45], [1.0, 5.62, 49.12], [2.75, 3.74, 49.04], [2.75, 3.74, 46.56], [1.0, 5.62, 46.56], [1.0, 5.62, 43.98], [2.75, 3.74, 43.98], [2.75, 3.74, 41.4], [1.0, 5.62, 41.4], [1.0, 5.62, 38.82], [2.75, 3.74, 38.82], [2.77, 3.8, 36.25], [1.0, 5.6, 36.24], [1.02, 5.6, 33.3], [2.8, 3.57, 33.45], [4.51, 5.62, 49.12], [6.26, 3.74, 49.04], [6.26, 3.74, 46.56], [4.5, 5.62, 46.56], [4.51, 5.62, 43.98], [6.26, 3.74, 43.98], [6.26, 3.74, 41.4], [4.51, 5.62, 41.4], [4.51, 5.62, 38.82], [6.26, 3.74, 38.82], [6.25, 3.81, 36.25], [4.51, 5.64, 36.24], [4.53, 5.64, 33.3], [6.19, 3.71, 33.85]], "largest_force_eV_per_A": 0.017}, "run_times": ["structure search with the learned potential PET-MAD and D3 (152 atoms): 301 s on 16 vCPUs (AMD EPYC).", "r²SCAN+rVV10 potentials and edges of a bulk crystal in our DFT code, 2 runs (2 to 32 atoms): 6 to 19 s each on 16 vCPUs (Intel Xeon).", "HSE06 band edges of a bulk crystal in our DFT code (32 atoms): 12 s on 60 vCPUs (AMD EPYC).", "HSE06 band edges of a bulk crystal in our DFT code (2 atoms): 6 s on 16 vCPUs (Intel Xeon).", "r²SCAN+rVV10 relaxation of a slab in our DFT code, 3 runs (56 to 152 atoms): 24 to 157 s each on 16 vCPUs (AMD EPYC, Intel Xeon).", "r²SCAN+rVV10 single point of a slab in our DFT code, 3 runs (56 to 152 atoms): 29 to 259 s each on 16 vCPUs (AMD EPYC)."]}